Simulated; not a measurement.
{"material": "Fm-3m HfN(100) on I4/mmm Th₂N₂Te(101)", "family": "metals on semiconductors and insulators", "design": {"substrate": "Th2N2Te", "film": "HfN", "fit": 1}, "method": "One abrupt interface between two stoichiometric slabs in vacuum, at 0 K, with the film strained to the substrate. Indices are on the axes of each space group's standard setting. Each crystal was relaxed beforehand in r²SCAN+rVV10 in VASP. The learned potential PET-MAD ranked its faces and endings, and with D3 chose the arrangement, and but for magnetic metals and some other magnets set the film's thinning and inner displacements and each slab's far face, which DFT holds as they are. r²SCAN+rVV10 in our DFT code (PAW, 480 eV, dipole correction) relaxed up to 6 Å on each side of the interface, and the same atoms of each slab alone, for up to three pairs of endings. The values are those of the pair with the highest work of separation less the cost of its two cuts, which is the potential's less what the bare slabs gain in DFT. Band edges are those of the unstrained bulk crystals in HSE06, plus any spin–orbit shift from r²SCAN in VASP, lined up by the atoms' potentials in each slab's middle, and followed to the interface along any field there.", "check_against_measurements": {"summary": "The barriers were compared with published measurements on 249 pairs, whatever face was measured and with a pair's two barriers related by its measured gap, and were 0.45 eV off for electrons and 0.53 for holes (root mean square), with the largest misses on wide gaps. Their differences between two substrates under one metal beat predicting none, though for electrons only narrowly without the gaps of over 5 eV, but those between two metals on one substrate didn't: they were 0.44 eV off against 0.38, though 70% of those measured at 0.2 eV or more had the right sign. The works were compared with those of 62 pairs, mostly from liquid drops on ceramics or glass and then raised by 28% (the median by which the solid metals' calculated surface energies exceed their liquids' measured surface tensions), and were 0.76 J/m² too high on average, most of all on nitrides, SiC and diamond, and their differences were worse than predicting none (1.04 against 0.54 J/m²). The dipole is unchecked. Where two metals' barriers were calculated to differ by 0.65 eV or more, the measured difference was typically a third of that, so a ranking of metals is the calculation's, and may not hold in real contacts. The 25 electron barriers that were calculated at 0.6 eV or less, with 1.5 eV or more for holes, were 0.5 eV too low on average. About a fifth of the library was added after this comparison: most of its magnets, ordered alloys and semimetals, every crystal of over 24 atoms, and those with Pr, Nd or a noble gas. Eleven electron barriers with those metals, seven of them Cr's, were then 0.77 eV off, or 0.43 without Cr on BN, which was 2.2 eV too low. Three more were stopped unfinished.", "properties": {"electron barrier": {"bar": "missed, with an error in a change of substrate of 0.63 eV, against a bar of 0.40 and 1.31 for predicting no change", "least_change_taken_as_resolved": "0.65 eV"}, "hole barrier": {"bar": "missed, with an error in a change of substrate of 0.80 eV, against a bar of 0.40 and 1.71 for predicting no change", "least_change_taken_as_resolved": "0.8 eV"}}, "failed": {"a barrier's change between two metals on one substrate": "an error of 0.44 eV, against a bar of 0.40 and 0.38 for predicting no change", "work of separation": "an error in a change of 1.04 J/m², against a bar of 0.45 and 0.54 for predicting no change"}}, "known_limit": "Against measurements of liquid metals on crystals with a gap, this method's works of separation did worse than predicting no change. They are those of ideal, clean faces, and can be many times the measured ones, above all on diamond, SiC and nitrides. Our DFT code often warns that a k-mesh, which is shifted off Γ, lacks the crystal's symmetry. For 107 bulk crystals with that warning, the HSE06 gaps were within 0.1 eV of VASP's. Its effect on the slabs is untested.", "warnings": ["Nothing tests how far the two crystals would react in time, or whether this interface could be grown. Other faces, endings or oxygen contents can give very different values."], "substrate": {"formula": "Th2N2Te", "space_group": "I4/mmm", "lattice_lengths_A": [4.096, 4.096, 13.086], "face": "(101)", "cells_in_the_ending": 1, "outer_planes_before_relaxing": "Th, N at 0.3 Å, Te at 1.3 Å, N at 2.3 Å", "on_the_relaxed_bare_face": "each element's outermost atom lies at a depth of 0.0 Å for Th, 0.1 Å for N and 1.1 Å for Te", "hse06_gap_eV": 2.05, "r2scan_rvv10_gap_without_spin_orbit_coupling_eV": 1.98, "spin_orbit_coupling_included": true, "bare_ionisation_energy_eV": 3.18, "bare_electron_affinity_eV": 1.14}, "film": {"formula": "HfN", "space_group": "Fm-3m", "lattice_lengths_A": [4.514, 4.514, 4.514], "face": "(100)", "cells_in_the_ending": 1, "outer_planes_before_relaxing": "HfN, HfN at 2.3 Å", "on_the_relaxed_bare_face": "each element's outermost atom lies at a depth of 0.0 Å for N and 0.2 Å for Hf", "note": "The lattice lengths are the unstrained crystal's, and the bare levels the strained film's.", "bare_work_function_eV": 2.18}, "fit": "11 cells of HfN(100) on 4 of Th₂N₂Te(101), with [013] along [1-1-1], in 112.3 Å² and 232 atoms; the film is strained by +1.4% and −1.1% in the plane and +0.2% along its normal", "values": {"electron_barrier_eV": 0.32, "hole_barrier_eV": 1.73, "work_of_separation_J_per_m2": 0.92, "shortest_distance_across_A": 2.1, "interface_dipole_eV": 0.72}, "standard_errors": {}, "definitions": {"electron_barrier_eV": "The substrate's conduction edge less the Fermi level.", "hole_barrier_eV": "The Fermi level less the substrate's valence edge.", "work_of_separation_J_per_m2": "The energy to part the interface into two relaxed slabs, with the film still strained.", "shortest_distance_across_A": "The shortest distance between an atom of the substrate and one of the film.", "interface_dipole_eV": "How far joining raises the film's levels against the substrate's, from where a common vacuum level puts them."}, "search": ["the learned potential PET-MAD, with D3's dispersion, relaxed 32 placings, and has a work of separation of 0.98 J/m² for this one", "Th₂N₂Te ends, before relaxing and in one cell of its face, in Th, N at 0.3 Å, Te at 1.3 Å, N at 2.3 Å", "HfN ends, before relaxing and in one cell of its face, in HfN, HfN at 2.3 Å"], "other_endings": [], "bonding": "shortest distance across 2.10 Å (Hf–N, the film's atom first); contacts within 1.17 times their covalent radii and 0.7 Å of both atoms' shortest: Hf–N 2.7 per nm² at 2.10–2.38 Å, N–Th 4.5 per nm² at 2.60–3.13 Å, Hf–Th 4.5 per nm² at 3.09–3.37 Å, Hf–Te 1.8 per nm² at 3.46–3.64 Å", "structure": {"cell_A": [[2.048, 6.856, 0.0], [-14.337, 6.856, 0.0], [0.0, 0.0, 46.08]], "symbols": "Th N Te N Th Th N Te N Th Th N Te N Th Th N Te N Th Th N Te N Th Th N Te N Th Th N Te N Th Th N Te N Th Th N Te N Th Th N Te N Th Th N Te N Th Th N Te N Th Th N Te N Th Th N Te N Th Th N Te N Th Th N Te N Th Th N Te N Th Th N Te N Th Th N Te N Th Th N Te N Th Hf N Hf N Hf N Hf N Hf N Hf N Hf N Hf N Hf N Hf N Hf N Hf N Hf N Hf N Hf N Hf N Hf N Hf N Hf N Hf N Hf N Hf N Hf N Hf N Hf N Hf N Hf N Hf N Hf N Hf N Hf N Hf N Hf N Hf N Hf N Hf N Hf N Hf N Hf N Hf N Hf N Hf N Hf N Hf N Hf N Hf N Hf N Hf N Hf N Hf N Hf N Hf N Hf N Hf N Hf N Hf N Hf N Hf N Hf N Hf N Hf N Hf N Hf N Hf N Hf N Hf N", "substrate_atoms": 100, "positions_from_the_learned_potential_A": [[-10.24, 7.16, 7.14], [-8.19, 8.1, 7.22], [-10.24, 11.53, 8.19], [-10.24, 7.86, 9.18], [-8.2, 8.98, 9.41], [-10.24, 6.23, 10.9], [-8.19, 7.37, 11.15], [-10.24, 10.53, 12.12], [-10.24, 6.79, 13.1], [-8.19, 7.88, 13.44], [-10.24, 5.09, 14.71], [-12.29, 6.18, 15.06], [-10.24, 9.3, 16.03], [-10.24, 5.57, 17.01], [-12.29, 6.66, 17.35], [-8.19, 10.73, 18.62], [-10.24, 11.81, 18.96], [-10.24, 8.08, 19.94], [-8.23, 11.19, 20.93], [-10.19, 12.39, 21.16], [-8.25, 9.52, 22.62], [-10.31, 10.73, 22.92], [-10.22, 6.95, 23.72], [-8.32, 10.04, 25.05], [-10.24, 11.59, 24.95], [-6.15, 7.16, 7.14], [-4.1, 8.1, 7.22], [-8.19, 4.67, 8.19], [-6.15, 7.86, 9.18], [-4.1, 8.98, 9.41], [-6.15, 6.23, 10.9], [-4.1, 7.37, 11.15], [-6.14, 10.53, 12.12], [-6.14, 6.79, 13.1], [-4.1, 7.88, 13.44], [-6.14, 5.09, 14.71], [-8.19, 6.18, 15.06], [-6.14, 9.3, 16.03], [-6.14, 5.57, 17.01], [-8.19, 6.66, 17.35], [-6.14, 3.87, 18.62], [-8.19, 4.96, 18.96], [-6.14, 8.08, 19.94], [-6.13, 4.38, 20.95], [-8.21, 5.47, 21.19], [-4.06, 9.63, 22.68], [-6.23, 10.64, 22.9], [-6.19, 7.0, 23.82], [-6.16, 3.62, 24.81], [-8.2, 4.51, 24.95], [-0.0, 0.3, 7.14], [-12.29, 8.1, 7.22], [0.0, 4.67, 8.19], [-0.0, 1.0, 9.18], [-12.29, 8.98, 9.41], [-12.29, 13.09, 10.9], [-12.29, 7.37, 11.15], [0.0, 3.67, 12.12], [-12.29, 13.65, 13.1], [-12.29, 7.88, 13.44], [-12.29, 11.95, 14.71], [0.0, 6.18, 15.06], [-0.0, 2.45, 16.03], [-12.29, 12.43, 17.01], [0.0, 6.66, 17.35], [-12.29, 10.73, 18.62], [-0.0, 4.96, 18.96], [-0.0, 1.22, 19.94], [-12.28, 11.27, 20.89], [-0.02, 5.6, 21.1], [-12.33, 9.7, 22.51], [0.08, 4.03, 22.85], [0.15, 0.62, 24.13], [-12.34, 11.01, 25.33], [0.08, 5.22, 24.8], [-2.05, 7.16, 7.14], [-2.05, 1.24, 7.22], [-4.09, 4.67, 8.19], [-2.05, 7.86, 9.18], [-2.05, 2.13, 9.41], [-2.05, 6.23, 10.9], [-0.0, 7.37, 11.15], [-4.1, 3.67, 12.12], [-2.05, 6.79, 13.1], [-2.05, 1.03, 13.44], [-2.05, 5.09, 14.71], [-4.1, 6.18, 15.06], [-4.1, 2.45, 16.03], [-2.05, 5.57, 17.01], [-4.1, 6.66, 17.35], [-2.05, 3.87, 18.62], [-4.1, 4.96, 18.96], [-2.05, 8.08, 19.94], [-2.01, 4.43, 20.94], [-4.12, 5.53, 21.16], [-1.95, 2.92, 22.74], [-4.0, 3.95, 22.92], [-2.13, 7.37, 24.12], [-1.84, 3.92, 25.17], [-4.11, 4.8, 24.96], [0.66, 2.75, 38.74], [-12.37, 11.48, 38.94], [-12.38, 11.47, 36.59], [0.66, 2.75, 36.61], [0.65, 2.75, 34.34], [-12.38, 11.47, 34.34], [-12.4, 11.46, 32.05], [0.65, 2.74, 32.08], [0.62, 2.72, 29.79], [-12.38, 11.44, 29.75], [-12.43, 11.31, 27.47], [0.58, 2.65, 27.54], [-2.51, 2.12, 38.74], [-1.2, 4.0, 38.94], [-1.21, 3.99, 36.59], [-2.51, 2.12, 36.61], [-2.51, 2.12, 34.34], [-1.21, 3.99, 34.34], [-1.21, 3.98, 32.06], [-2.51, 2.11, 32.1], [-2.51, 2.07, 29.82], [-1.24, 3.95, 29.72], [-1.47, 3.83, 27.27], [-2.58, 2.02, 27.55], [-9.95, 7.11, 38.74], [-8.65, 8.98, 38.94], [-8.65, 8.98, 36.59], [-9.96, 7.11, 36.61], [-9.96, 7.11, 34.34], [-8.66, 8.98, 34.34], [-8.66, 9.0, 32.11], [-9.96, 7.12, 32.11], [-9.92, 7.2, 29.86], [-8.63, 9.04, 29.83], [-8.51, 9.22, 26.94], [-9.88, 7.22, 27.54], [-13.12, 6.49, 38.74], [-11.81, 8.36, 38.94], [-11.82, 8.36, 36.59], [-13.12, 6.49, 36.61], [-13.12, 6.49, 34.34], [-11.82, 8.36, 34.34], [-11.83, 8.36, 32.05], [-13.13, 6.48, 32.09], [-13.14, 6.47, 29.8], [-11.82, 8.37, 29.76], [-11.77, 8.31, 27.61], [-13.06, 6.44, 27.49], [0.1, 5.86, 38.74], [-0.64, 0.88, 38.94], [-0.65, 0.88, 36.59], [0.1, 5.86, 36.61], [0.1, 5.86, 34.34], [-0.65, 0.88, 34.34], [-0.65, 0.86, 32.03], [0.09, 5.85, 32.05], [0.07, 5.79, 29.73], [-0.67, 0.82, 29.71], [-0.58, 0.82, 27.53], [0.04, 5.76, 27.37], [-6.23, 4.62, 38.74], [-4.92, 6.49, 38.94], [-4.93, 6.49, 36.59], [-6.23, 4.62, 36.61], [-6.24, 4.62, 34.34], [-4.93, 6.49, 34.34], [-4.92, 6.49, 32.08], [-6.23, 4.62, 32.13], [-6.24, 4.65, 29.9], [-4.94, 6.49, 29.84], [-5.0, 6.55, 27.73], [-6.25, 4.68, 27.59], [-7.35, 10.85, 38.74], [-8.09, 5.87, 38.94], [-8.09, 5.86, 36.59], [-7.35, 10.85, 36.61], [-7.35, 10.85, 34.34], [-8.1, 5.86, 34.34], [-8.1, 5.89, 32.09], [-7.35, 10.86, 32.12], [-7.34, 10.87, 29.87], [-8.08, 5.92, 29.87], [-8.06, 6.03, 27.78], [-7.24, 10.94, 27.59], [-10.51, 10.23, 38.74], [-9.21, 12.1, 38.94], [-9.21, 12.1, 36.59], [-10.51, 10.23, 36.61], [-10.52, 10.23, 34.34], [-9.21, 12.1, 34.34], [-9.22, 12.11, 32.07], [-10.52, 10.23, 32.08], [-10.49, 10.23, 29.78], [-9.19, 12.12, 29.85], [-11.14, 5.35, 27.78], [-10.38, 10.28, 27.48], [-3.62, 8.36, 38.74], [-4.37, 3.37, 38.94], [-4.37, 3.37, 36.59], [-3.62, 8.36, 36.61], [-3.63, 8.36, 34.34], [-4.37, 3.37, 34.34], [-4.36, 3.36, 32.08], [-3.62, 8.36, 32.13], [-3.62, 8.32, 29.9], [-4.38, 3.35, 29.87], [-4.48, 3.29, 27.78], [-3.65, 8.34, 27.59], [-6.79, 7.73, 38.74], [-5.48, 9.61, 38.94], [-5.49, 9.6, 36.59], [-6.79, 7.73, 36.61], [-6.79, 7.73, 34.34], [-5.49, 9.6, 34.34], [-5.49, 9.61, 32.09], [-6.79, 7.75, 32.12], [-6.82, 7.81, 29.88], [-5.48, 9.63, 29.86], [-5.41, 9.62, 27.75], [-6.79, 7.85, 27.57], [-3.06, 5.24, 38.74], [-1.76, 7.11, 38.94], [-1.76, 7.11, 36.59], [-3.07, 5.24, 36.61], [-3.07, 5.24, 34.34], [-1.77, 7.11, 34.34], [-1.76, 7.09, 32.05], [-3.06, 5.23, 32.09], [-3.06, 5.21, 29.82], [-1.77, 7.06, 29.73], [-1.82, 7.1, 27.55], [-3.2, 5.2, 27.51]], "relaxed_positions_A": [[-10.24, 7.16, 7.14], [-8.19, 8.1, 7.22], [-10.24, 11.53, 8.19], [-10.24, 7.86, 9.18], [-8.2, 8.98, 9.41], [-10.24, 6.23, 10.9], [-8.19, 7.37, 11.15], [-10.24, 10.53, 12.12], [-10.24, 6.79, 13.1], [-8.19, 7.88, 13.44], [-10.24, 5.09, 14.71], [-12.29, 6.18, 15.06], [-10.24, 9.3, 16.03], [-10.24, 5.57, 17.01], [-12.29, 6.66, 17.35], [-8.19, 10.73, 18.62], [-10.24, 11.81, 18.96], [-10.24, 8.08, 19.94], [-8.23, 11.17, 20.92], [-10.2, 12.35, 21.2], [-8.25, 9.47, 22.62], [-10.28, 10.67, 22.9], [-10.25, 6.91, 23.75], [-8.32, 9.94, 25.03], [-10.25, 11.49, 25.0], [-6.15, 7.16, 7.14], [-4.1, 8.1, 7.22], [-8.19, 4.67, 8.19], [-6.15, 7.86, 9.18], [-4.1, 8.98, 9.41], [-6.15, 6.23, 10.9], [-4.1, 7.37, 11.15], [-6.14, 10.53, 12.12], [-6.14, 6.79, 13.1], [-4.1, 7.88, 13.44], [-6.14, 5.09, 14.71], [-8.19, 6.18, 15.06], [-6.14, 9.3, 16.03], [-6.14, 5.57, 17.01], [-8.19, 6.66, 17.35], [-6.14, 3.87, 18.62], [-8.19, 4.96, 18.96], [-6.14, 8.08, 19.94], [-6.14, 4.35, 20.93], [-8.21, 5.43, 21.24], [-4.07, 9.57, 22.66], [-6.22, 10.57, 22.85], [-6.19, 6.95, 23.77], [-6.14, 3.53, 24.77], [-8.22, 4.39, 24.98], [-0.0, 0.3, 7.14], [-12.29, 8.1, 7.22], [0.0, 4.67, 8.19], [-0.0, 1.0, 9.18], [-12.29, 8.98, 9.41], [-12.29, 13.09, 10.9], [-12.29, 7.37, 11.15], [0.0, 3.67, 12.12], [-12.29, 13.65, 13.1], [-12.29, 7.88, 13.44], [-12.29, 11.95, 14.71], [0.0, 6.18, 15.06], [0.0, 2.45, 16.03], [-12.29, 12.43, 17.01], [0.0, 6.66, 17.35], [-12.29, 10.73, 18.62], [0.0, 4.96, 18.96], [0.0, 1.22, 19.94], [-12.29, 11.24, 20.92], [-0.0, 5.56, 21.15], [-12.33, 9.68, 22.64], [0.04, 3.97, 22.85], [0.1, 0.45, 23.96], [-12.35, 10.78, 25.17], [0.05, 5.09, 24.86], [-2.05, 7.16, 7.14], [-2.05, 1.24, 7.22], [-4.09, 4.67, 8.19], [-2.05, 7.86, 9.18], [-2.05, 2.13, 9.41], [-2.05, 6.23, 10.9], [-0.0, 7.37, 11.15], [-4.1, 3.67, 12.12], [-2.05, 6.79, 13.1], [-2.05, 1.03, 13.44], [-2.05, 5.09, 14.71], [-4.1, 6.18, 15.06], [-4.1, 2.45, 16.03], [-2.05, 5.57, 17.01], [-4.1, 6.66, 17.35], [-2.05, 3.87, 18.62], [-4.1, 4.96, 18.96], [-2.05, 8.08, 19.94], [-2.02, 4.4, 20.93], [-4.12, 5.5, 21.21], [-1.98, 2.87, 22.77], [-4.02, 3.87, 22.88], [-2.11, 7.29, 24.09], [-1.88, 3.84, 25.11], [-4.11, 4.72, 24.97], [0.67, 2.73, 38.71], [-12.36, 11.46, 38.91], [-12.36, 11.46, 36.55], [0.67, 2.73, 36.57], [0.67, 2.73, 34.3], [-12.37, 11.46, 34.3], [-12.37, 11.44, 31.98], [0.67, 2.74, 32.07], [0.63, 2.71, 29.77], [-12.36, 11.43, 29.72], [-12.41, 11.31, 27.49], [0.57, 2.64, 27.53], [-2.49, 2.11, 38.71], [-1.19, 3.98, 38.91], [-1.19, 3.98, 36.55], [-2.5, 2.11, 36.57], [-2.5, 2.11, 34.3], [-1.2, 3.98, 34.3], [-1.2, 3.95, 32.0], [-2.5, 2.1, 32.09], [-2.49, 2.06, 29.82], [-1.23, 3.93, 29.69], [-1.46, 3.81, 27.35], [-2.57, 1.97, 27.55], [-9.94, 7.1, 38.71], [-8.64, 8.97, 38.91], [-8.64, 8.97, 36.55], [-9.94, 7.1, 36.57], [-9.95, 7.1, 34.3], [-8.64, 8.97, 34.3], [-8.65, 8.98, 32.06], [-9.94, 7.11, 32.1], [-9.9, 7.2, 29.85], [-8.61, 9.03, 29.78], [-8.5, 9.19, 26.98], [-9.84, 7.24, 27.52], [-13.11, 6.47, 38.71], [-11.8, 8.35, 38.91], [-11.81, 8.34, 36.55], [-13.11, 6.47, 36.57], [-13.11, 6.47, 34.3], [-11.81, 8.34, 34.3], [-11.81, 8.36, 31.98], [-13.12, 6.47, 32.07], [-13.12, 6.45, 29.78], [-11.81, 8.36, 29.71], [-11.76, 8.33, 27.57], [-13.05, 6.43, 27.45], [0.11, 5.85, 38.71], [-0.63, 0.87, 38.91], [-0.63, 0.86, 36.55], [0.11, 5.85, 36.57], [0.11, 5.85, 34.3], [-0.64, 0.86, 34.3], [-0.63, 0.86, 31.97], [0.11, 5.83, 32.04], [0.09, 5.77, 29.71], [-0.66, 0.8, 29.68], [-0.57, 0.79, 27.52], [0.04, 5.74, 27.38], [-6.22, 4.6, 38.71], [-4.91, 6.48, 38.91], [-4.92, 6.47, 36.55], [-6.22, 4.6, 36.57], [-6.22, 4.6, 34.3], [-4.92, 6.47, 34.3], [-4.9, 6.47, 32.03], [-6.22, 4.61, 32.12], [-6.23, 4.64, 29.88], [-4.92, 6.48, 29.79], [-4.96, 6.53, 27.69], [-6.24, 4.66, 27.56], [-7.33, 10.84, 38.71], [-8.08, 5.85, 38.91], [-8.08, 5.85, 36.55], [-7.34, 10.84, 36.57], [-7.34, 10.84, 34.3], [-8.08, 5.85, 34.3], [-8.08, 5.88, 32.03], [-7.34, 10.85, 32.1], [-7.32, 10.85, 29.83], [-8.07, 5.89, 29.83], [-8.03, 6.05, 27.73], [-7.23, 10.94, 27.58], [-10.5, 10.21, 38.71], [-9.19, 12.09, 38.91], [-9.2, 12.08, 36.55], [-10.5, 10.21, 36.57], [-10.51, 10.21, 34.3], [-9.2, 12.08, 34.3], [-9.22, 12.09, 32.01], [-10.51, 10.22, 32.06], [-10.46, 10.22, 29.76], [-9.17, 12.12, 29.81], [-11.08, 5.38, 27.74], [-10.35, 10.29, 27.45], [-3.61, 8.34, 38.71], [-4.35, 3.36, 38.91], [-4.36, 3.36, 36.55], [-3.61, 8.34, 36.57], [-3.62, 8.34, 34.3], [-4.36, 3.36, 34.3], [-4.36, 3.34, 32.03], [-3.61, 8.34, 32.12], [-3.61, 8.32, 29.88], [-4.37, 3.34, 29.82], [-4.47, 3.26, 27.73], [-3.65, 8.3, 27.59], [-6.78, 7.72, 38.71], [-5.47, 9.59, 38.91], [-5.48, 9.59, 36.55], [-6.78, 7.72, 36.57], [-6.78, 7.72, 34.3], [-5.48, 9.59, 34.3], [-5.48, 9.6, 32.04], [-6.78, 7.74, 32.11], [-6.8, 7.79, 29.88], [-5.46, 9.62, 29.81], [-5.41, 9.6, 27.7], [-6.77, 7.84, 27.56], [-3.05, 5.23, 38.71], [-1.75, 7.1, 38.91], [-1.75, 7.1, 36.55], [-3.05, 5.23, 36.57], [-3.06, 5.23, 34.3], [-1.75, 7.1, 34.3], [-1.75, 7.09, 32.0], [-3.04, 5.21, 32.08], [-3.06, 5.18, 29.79], [-1.76, 7.04, 29.71], [-1.82, 7.06, 27.53], [-3.18, 5.19, 27.52]], "largest_force_eV_per_A": 0.064}, "run_times": ["structure search with the learned potential PET-MAD and D3 (232 atoms): 210 s on 16 vCPUs (AMD EPYC).", "r²SCAN+rVV10 potentials and edges of a bulk crystal in our DFT code (5 atoms): 4 s on 16 vCPUs (AMD EPYC).", "HSE06 band edges of a bulk crystal in our DFT code (5 atoms): 9 s on 16 vCPUs (AMD EPYC).", "r²SCAN+rVV10 relaxation of a slab in our DFT code, 3 runs (100 to 232 atoms): 254 to 1,924 s each on 16 vCPUs (AMD EPYC, Intel Xeon).", "r²SCAN+rVV10 single point of a slab in our DFT code (232 atoms): 438 s on 60 vCPUs (Intel Xeon).", "r²SCAN+rVV10 single point of a slab in our DFT code, 2 runs (100 to 132 atoms): 262 to 308 s each on 16 vCPUs (Intel Xeon)."]}